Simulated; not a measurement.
{"series": "Solutes and the host's own atoms diffusing along the coincidence interface of hcp Co(0001) with Ru(0001)", "what_changes": "the moving element", "about": "These values are gathered from the members' own records, and the series may have further members that aren't given here. A pair of members is compared in the methods that have both. The methods disagree on it if two put it in opposite orders, each by more than any stated margin, and it's otherwise too close to tell if one is within that margin. Signs are counted likewise. A percentage is null where the mean size is within the margin. Agreement between methods doesn't show that they're right.", "quantities": [{"quantity": "activation energy in the easiest direction, in eV", "methods_and_checks": ["Each activation energy counts from the lowest state in its own cell, so an interface that binds the mover can have a higher one than the crystal and still carry more. H, B, C, N and O were made to travel only as interstitials. Guests weren't tried inside the liner or cap. This sort missed its lab check, of activation energies along wires' interfaces. Differences between liners or caps were off by 0.39 eV, or 128% of their measured size. Real liners and caps are often amorphous, and ours are crystals."], "members": [{"member": "H"}, {"member": "C"}, {"member": "N"}, {"member": "P"}, {"member": "S"}, {"member": "Co's own atoms"}, {"member": "Cu"}, {"member": "W"}]}, {"quantity": "segregation energy of the lowest state, in eV (negative where it's bound)", "methods_and_checks": ["Each activation energy counts from the lowest state in its own cell, so an interface that binds the mover can have a higher one than the crystal and still carry more. H, B, C, N and O were made to travel only as interstitials. Guests weren't tried inside the liner or cap. This sort missed its lab check, of activation energies along wires' interfaces. Differences between liners or caps were off by 0.39 eV, or 128% of their measured size. Real liners and caps are often amorphous, and ours are crystals."], "members": [{"member": "H"}, {"member": "C"}, {"member": "N"}, {"member": "P"}, {"member": "S"}, {"member": "Cu"}, {"member": "W"}]}, {"quantity": "activation energy in the easiest direction less the perfect crystal's, in eV", "methods_and_checks": ["Each activation energy counts from the lowest state in its own cell, so an interface that binds the mover can have a higher one than the crystal and still carry more. H, B, C, N and O were made to travel only as interstitials. Guests weren't tried inside the liner or cap. This sort missed its lab check, of activation energies along wires' interfaces. Differences between liners or caps were off by 0.39 eV, or 128% of their measured size. Real liners and caps are often amorphous, and ours are crystals."], "members": [{"member": "H"}, {"member": "C"}, {"member": "N"}, {"member": "P"}, {"member": "S"}, {"member": "Co's own atoms"}, {"member": "Cu"}, {"member": "W"}]}, {"quantity": "activation energy of that mover's dilute flux in the easiest direction less the perfect crystal's, in eV (with the segregation energy counted)", "methods_and_checks": ["Each activation energy counts from the lowest state in its own cell, so an interface that binds the mover can have a higher one than the crystal and still carry more. H, B, C, N and O were made to travel only as interstitials. Guests weren't tried inside the liner or cap. This sort missed its lab check, of activation energies along wires' interfaces. Differences between liners or caps were off by 0.39 eV, or 128% of their measured size. Real liners and caps are often amorphous, and ours are crystals."], "members": [{"member": "H"}, {"member": "C"}, {"member": "N"}, {"member": "P"}, {"member": "S"}, {"member": "Cu"}, {"member": "W"}]}]}